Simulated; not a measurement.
{"formula": "KYPo2", "space_group": "R-3m", "property": "band gap", "method": {"name": "HSE06, without phonons or spin–orbit coupling, but for the values that name the coupling", "program": "dft", "known_error": "We have no test against measurement on compounds of Po or At, and in our tests on 56 of Tl, Pb or Bi, HSE06 without spin–orbit coupling missed the measured gap by 0.5 eV on average, and was usually too wide."}, "notes": ["The change that spin–orbit coupling makes to the gap is from HSE06 made self-consistent with it.", "The gap with the coupling is the one to compare with measurement.", "In our tests on 16 gaps under 4 eV, HSE06 with the coupling was 0.2 eV narrower than measured on average, and it can be 1 eV narrower in an ionic crystal.", "Coordinates of k are in the reciprocal axes of the conventional cell.", "The remaining notes are on the crystal's structure and ground state.", "Nearly all the compounds of Po from which the hull is built are copies of like elements' compounds, so a missing competing phase is likelier than usual."], "structure": {"cell": {"a": 4.561, "c": 24.873}, "sites": [["K", "3a", 0, 0, 0], ["Y", "3b", 0, 0, 0.5], ["Po", "6c", 0, 0, 0.2381]], "relaxed_in": "r²SCAN+rVV10", "starting_structure": "a guess, made by putting other elements into another crystal's structure, with its cell estimated from like compounds, by learned potentials and a fit to DFT's volumes"}, "values": {"band_gap_eV": 1.68, "gap_type": "indirect", "valence_top_at": "Γ", "conduction_bottom_at": "zone-boundary point k = (0, 0.5, 1)", "least_direct_gap_eV": 2.48, "least_direct_gap_at": "Γ", "band_gap_with_spin_orbit_eV": 0.8, "least_direct_gap_with_spin_orbit_eV": 1.61}, "ground_state": {"method": "r²SCAN+rVV10", "program": "dft", "energy_above_hull_meV_per_atom": 0, "band_gap_eV": 1.36, "band_gap_with_spin_orbit_eV": 0.56, "magnetic_order": "none"}, "run_times": {"this_property": ["HSE06 single point with band energies (4 atoms, 108 k-points, bands at 2 k-points): 34 s on 16 vCPUs (Intel Xeon).", "HSE06 single point (4 atoms, 32 k-points): 9 s on 16 vCPUs (Intel Xeon).", "HSE06+SOC single point (4 atoms, 32 k-points): 40 s on 16 vCPUs (Intel Xeon).", "Together these used 22 vCPU-minutes."]}}